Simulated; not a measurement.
{"series": "The 180° wall on (10-10), the zigzag inversion boundary IDB*, in bulk MgTe that is strained across its polar axis", "what_changes": "the biaxial strain", "about": "These values are gathered from the members' own records, and the series may have further members that aren't given here. A pair of members is compared in the methods that have both. The methods disagree on it if two put it in opposite orders, each by more than any stated margin, and it's otherwise too close to tell if one is within that margin. Signs are counted likewise. A percentage is null where the mean size is within the margin. Agreement between methods doesn't show that they're right.", "quantities": [{"quantity": "the wall's energy, in mJ/m²", "methods_and_checks": ["Plane-wave PAW DFT at 0 K in the DFT code. r²SCAN+rVV10, r²SCAN and PBEsol each have their own structures, and the LDA and HSE06 are single points on the first's, scaled to their own lattices. No directly measured wall energy was found to check these against."], "members": [{"member": "−3%", "r²SCAN+rVV10": 92.5, "r²SCAN": 83.6, "PBEsol": 81.1, "LDA": 90.4, "HSE06": 81.0}, {"member": "0%", "r²SCAN+rVV10": 72.4, "r²SCAN": 65.2, "PBEsol": 63.7, "LDA": 71.4, "HSE06": 63.1}, {"member": "+3%", "r²SCAN+rVV10": 53.8, "r²SCAN": 48.6, "PBEsol": 46.8, "LDA": 52.9, "HSE06": 47.0}], "agreement": {"margin": 2.0, "all methods": {"on_each_member's_sign": {"agree": 3, "disagree": 0}, "on_each_pair's_order": {"agree": 3, "disagree": 0}}, "r²SCAN against r²SCAN+rVV10": {"on_each_member's_sign": {"agree": 3, "disagree": 0}, "on_each_pair's_order": {"agree": 3, "disagree": 0}, "mean_difference": -7.1, "mean_absolute_difference_as_percent_of_the_mean_size": 9.7, "mean_absolute_difference_in_changes_between_members_as_percent_of_their_mean_size": 9.6}, "PBEsol against r²SCAN+rVV10": {"on_each_member's_sign": {"agree": 3, "disagree": 0}, "on_each_pair's_order": {"agree": 3, "disagree": 0}, "mean_difference": -9.03, "mean_absolute_difference_as_percent_of_the_mean_size": 12.4, "mean_absolute_difference_in_changes_between_members_as_percent_of_their_mean_size": 11.4}, "LDA against r²SCAN+rVV10": {"on_each_member's_sign": {"agree": 3, "disagree": 0}, "on_each_pair's_order": {"agree": 3, "disagree": 0}, "mean_difference": -1.33, "mean_absolute_difference_as_percent_of_the_mean_size": 1.8, "mean_absolute_difference_in_changes_between_members_as_percent_of_their_mean_size": 3.1}, "HSE06 against r²SCAN+rVV10": {"on_each_member's_sign": {"agree": 3, "disagree": 0}, "on_each_pair's_order": {"agree": 3, "disagree": 0}, "mean_difference": -9.2, "mean_absolute_difference_as_percent_of_the_mean_size": 12.6, "mean_absolute_difference_in_changes_between_members_as_percent_of_their_mean_size": 12.1}}}, {"quantity": "the barrier to one step of the whole wall, in mJ/m²", "methods_and_checks": ["Plane-wave PAW DFT at 0 K in the DFT code. r²SCAN+rVV10, r²SCAN and PBEsol each have their own structures, and the LDA and HSE06 are single points on the first's, scaled to their own lattices. These barriers are for a periodic cell, and none has been checked against a measurement. In AlN eight defects' effects on one changed by 100% of their mean size, on average, in a cell of twice the area."], "members": [{"member": "−3%", "r²SCAN+rVV10": 211.1, "r²SCAN": 205.2, "PBEsol": 196.2, "LDA": 208.2, "HSE06": 199.6}, {"member": "0%", "r²SCAN+rVV10": 162.7, "r²SCAN": 160.2, "PBEsol": 149.8, "LDA": 158.7, "HSE06": 155.6}, {"member": "+3%", "r²SCAN+rVV10": 123.2, "r²SCAN": 123.8, "PBEsol": 109.7, "LDA": 115.8, "HSE06": 120.0}], "agreement": {"margin": 2.0, "all methods": {"on_each_member's_sign": {"agree": 3, "disagree": 0}, "on_each_pair's_order": {"agree": 3, "disagree": 0}}, "r²SCAN against r²SCAN+rVV10": {"on_each_member's_sign": {"agree": 3, "disagree": 0}, "on_each_pair's_order": {"agree": 3, "disagree": 0}, "mean_difference": -2.6, "mean_absolute_difference_as_percent_of_the_mean_size": 1.8, "mean_absolute_difference_in_changes_between_members_as_percent_of_their_mean_size": 7.4}, "PBEsol against r²SCAN+rVV10": {"on_each_member's_sign": {"agree": 3, "disagree": 0}, "on_each_pair's_order": {"agree": 3, "disagree": 0}, "mean_difference": -13.8, "mean_absolute_difference_as_percent_of_the_mean_size": 8.3, "mean_absolute_difference_in_changes_between_members_as_percent_of_their_mean_size": 2.3}, "LDA against r²SCAN+rVV10": {"on_each_member's_sign": {"agree": 3, "disagree": 0}, "on_each_pair's_order": {"agree": 3, "disagree": 0}, "mean_difference": -4.77, "mean_absolute_difference_as_percent_of_the_mean_size": 2.9, "mean_absolute_difference_in_changes_between_members_as_percent_of_their_mean_size": 5.1}, "HSE06 against r²SCAN+rVV10": {"on_each_member's_sign": {"agree": 3, "disagree": 0}, "on_each_pair's_order": {"agree": 3, "disagree": 0}, "mean_difference": -7.27, "mean_absolute_difference_as_percent_of_the_mean_size": 4.4, "mean_absolute_difference_in_changes_between_members_as_percent_of_their_mean_size": 9.4}}}]}